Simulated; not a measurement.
{"material": "AuAl2", "structure_type": "fluorite", "space_group": "Fm-3m (225)", "method": "Plane-wave PAW DFT, on a perfect, fully ordered crystal. r²SCAN, PBEsol and RPBE each relaxed it at 0 K within its space group, and searched its primitive cell for a lower electronic or magnetic state. Each keeps its own lattice. The main method is r²SCAN, whose lattice and moments any further method takes, with no such search. Spin–orbit coupling is left out unless it's named. The values are thermal means at 295 K over the interpolated bands' Fermi surface, of both spins. ρλ is the resistivity times the mean free path if every state has the same path, and at equal specularity and reflection a lower one usually means that walls and grain boundaries cost less. Its mean is that of the mean conductivity. The ballistic conductance is per area of the named plane. Sheets are counted in the double-zone scheme where the space group sticks bands together. These values have no lab check of their own.", "conventional_cell_by_method": {"r²SCAN": {"a_A": 6.0121}, "PBEsol": {"a_A": 6.0027}, "RPBE": {"a_A": 6.0996}}, "primitive_cell_in_r²SCAN": {"vectors_A": [[0.0, 3.0061, 3.0061], [3.0061, 0.0, 3.0061], [3.0061, 3.0061, 0.0]], "fractional_sites": [["Al", 0.25, 0.25, 0.25], ["Al", 0.75, 0.75, 0.75], ["Au", 0.0, 0.0, 0.0]]}, "by_method": {"r²SCAN": {"rho_lambda_1e-16_ohm_m2": 10.2, "ballistic_conductance_1e15_S_m2": {"(001)": 0.734, "(110)": 0.715, "(111)": 0.757, "mean over all planes": 0.737}, "area_of_both_spins_per_A2": 30.0, "mean_speed_1e5_m_s": 12.4, "states_per_eV_and_atom": 0.293}, "PBEsol": {"rho_lambda_1e-16_ohm_m2": 10.1, "ballistic_conductance_1e15_S_m2": {"(001)": 0.744, "(110)": 0.721, "(111)": 0.764, "mean over all planes": 0.744}, "area_of_both_spins_per_A2": 30.3, "mean_speed_1e5_m_s": 12.0, "states_per_eV_and_atom": 0.303}, "RPBE": {"rho_lambda_1e-16_ohm_m2": 10.3, "ballistic_conductance_1e15_S_m2": {"(001)": 0.729, "(110)": 0.702, "(111)": 0.743, "mean over all planes": 0.726}, "area_of_both_spins_per_A2": 29.6, "mean_speed_1e5_m_s": 12.0, "states_per_eV_and_atom": 0.31}, "r²SCAN with spin–orbit coupling": {"rho_lambda_1e-16_ohm_m2": 11.2, "ballistic_conductance_1e15_S_m2": {"(001)": 0.644, "(110)": 0.654, "(111)": 0.699, "mean over all planes": 0.668}, "area_of_both_spins_per_A2": 27.2, "mean_speed_1e5_m_s": 11.5, "states_per_eV_and_atom": 0.289}, "LAK": {"rho_lambda_1e-16_ohm_m2": 10.2, "ballistic_conductance_1e15_S_m2": {"(001)": 0.735, "(110)": 0.715, "(111)": 0.757, "mean over all planes": 0.737}, "area_of_both_spins_per_A2": 30.0, "mean_speed_1e5_m_s": 12.6, "states_per_eV_and_atom": 0.29}, "TASK": {"rho_lambda_1e-16_ohm_m2": 10.3, "ballistic_conductance_1e15_S_m2": {"(001)": 0.718, "(110)": 0.71, "(111)": 0.748, "mean over all planes": 0.727}, "area_of_both_spins_per_A2": 29.6, "mean_speed_1e5_m_s": 12.8, "states_per_eV_and_atom": 0.279}, "HSE06": {"rho_lambda_1e-16_ohm_m2": 10.1, "ballistic_conductance_1e15_S_m2": {"(001)": 0.738, "(110)": 0.718, "(111)": 0.761, "mean over all planes": 0.74}, "area_of_both_spins_per_A2": 30.2, "mean_speed_1e5_m_s": 13.6, "states_per_eV_and_atom": 0.267}}, "mean_rho_lambda": {"range_across_methods_as_percent_of_their_mean": 11.0, "over_copper's_in_the_same_functional": {"r²SCAN": 1.55, "PBEsol": 1.55, "RPBE": 1.49, "r²SCAN with spin–orbit coupling": 1.71, "LAK": 1.54, "TASK": 1.57, "HSE06": 1.54}}, "sheets_in_r²SCAN_at_0_K_with_at_least_1_percent_of_the_area": [{"copies": 1, "form": "open", "percent_of_the_area": 53.0, "mean_speed_1e5_m_s": 11.0}, {"copies": 1, "form": "open", "percent_of_the_area": 37.0, "mean_speed_1e5_m_s": 13.0}, {"copies": 1, "form": "closed, around holes", "percent_of_the_area": 9.6, "mean_speed_1e5_m_s": 17.9}], "percent_of_the_projected_states_within_0.1_eV_of_the_Fermi_level_in_r²SCAN": {"Al s": 8, "Al p": 75, "Al d": 1, "Au s": 2, "Au p": 9, "Au d": 6}, "run_times": ["r²SCAN relaxation of the crystal, with a search for lower electronic states, in the DFT code (3 atoms): 18 s on 16 vCPUs (AMD EPYC).", "PBEsol relaxation of the crystal, with a search for lower electronic states, in the DFT code (3 atoms): 10 s on 32 vCPUs (AMD EPYC).", "RPBE relaxation of the crystal, with a search for lower electronic states, in the DFT code (3 atoms): 10 s on 32 vCPUs (AMD EPYC).", "r²SCAN Fermi surface, in the DFT code (3 atoms): 6 s on 16 vCPUs (AMD EPYC).", "PBEsol Fermi surface, in the DFT code (3 atoms): 5 s on 16 vCPUs (AMD EPYC).", "RPBE Fermi surface, in the DFT code (3 atoms): 5 s on 16 vCPUs (AMD EPYC).", "r²SCAN with spin–orbit coupling Fermi surface, in the DFT code (3 atoms): 8 s on 16 vCPUs (AMD EPYC).", "LAK Fermi surface, in the DFT code (3 atoms): 5 s on 16 vCPUs (AMD EPYC).", "TASK Fermi surface, in the DFT code (3 atoms): 6 s on 16 vCPUs (AMD EPYC).", "HSE06 Fermi surface, in the DFT code (3 atoms): 9 s on 16 vCPUs (AMD EPYC)."]}